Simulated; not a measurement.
{"formula": "Li2RaSiS4", "space_group": "I-42m", "property": "effective masses", "method": {"name": "r²SCAN without spin–orbit coupling or phonons, as the bare bands' conductivity masses, averaged over each edge's carriers at 300 K", "program": "The DFT code and BoltzTraP2 26.3.1", "known_error": "In our tests against HSE06 with spin–orbit coupling, r²SCAN's mean masses were 8% off for the electrons of 12 semiconductors and 13% off for the holes of nine, which were mostly too light."}, "notes": ["A carrier's mass is the harmonic mean over directions.", "The distance to the next band is the least at one k-point, among the states within 0.1 eV of the edge.", "Coordinates of k are in the reciprocal axes of the conventional cell.", "The remaining notes are on the crystal's structure and ground state.", "Nearly all the compounds of Ra from which the hull is built are copies of like elements' compounds, so a missing competing phase is likelier than usual.", "The gap in r²SCAN is typically 20 to 30% too narrow, by our tests."], "structure": {"cell": {"a": 6.659, "c": 8.287}, "sites": [["Li", "4d", 0, 0.5, 0.25], ["Ra", "2a", 0, 0, 0], ["Si", "2b", 0, 0, 0.5], ["S", "8i", 0.184, 0.184, 0.3493]], "relaxed_in": "r²SCAN", "starting_structure": "a guess, made by putting other elements into another crystal's structure, with its cell estimated from like compounds, by learned potentials and a fit to DFT's volumes"}, "values": {"electron_mass_mₑ": 0.46, "electron_masses_by_direction_mₑ": {"in the ab plane": 0.49, "along c": 0.41}, "electron_density_of_states_mass_mₑ": 0.46, "effective_density_of_conduction_states_at_300_K_per_cm3": 7.8e+18, "conduction_bottom_at": "zone-boundary point k = (0, 0, 1)", "distance_to_the_next_conduction_band_eV": 1.44, "hole_mass_mₑ": 1.2, "hole_masses_by_direction_mₑ": {"in the ab plane": 1.2, "along c": 1.2}, "hole_density_of_states_mass_mₑ": 1.2, "effective_density_of_valence_states_at_300_K_per_cm3": 3.2e+19, "valence_top_at": "zone-boundary point k = (0, 0, 1)", "distance_to_the_next_valence_band_eV": 0.22}, "ground_state": {"method": "r²SCAN", "program": "dft", "energy_above_hull_meV_per_atom": 8, "magnetic_order": "none"}, "run_times": {"this_property": ["r²SCAN single point with band energies, 3 runs (8 atoms, 75 k-points): from 11 s (bands at 40 k-points) to 22 s (bands at 78 k-points) on 4 vCPUs (Intel Xeon), summing to 45 s.", "r²SCAN single point with band energies, 3 runs (8 atoms, 75 k-points): from 11 s (bands at 320 k-points) to 18 s (bands at 194 k-points) on 16 vCPUs (Intel Xeon), summing to 42 s.", "BoltzTraP2, band interpolation and Boltzmann transport (8 atoms, 4 bands, 304 irreducible k-points): 11 s on 4 vCPUs (Intel Xeon).", "Together these used 15 vCPU-minutes."]}}